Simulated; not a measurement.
{"formula": "Ba5BiP2", "space_group": "I4/mcm", "property": "Bader charges", "method": {"name": "r²SCAN+rVV10, with Bader's analysis of the density", "program": "our DFT code", "known_error": "In our tests on over 100 crystals, our DFT code's and VASP's mean charges of an element differed by 0.01 e in the median, and by about 0.3 e at most, in perchlorates, where our DFT code's match a calculation with all the electrons."}, "notes": ["Sites are numbered by element in the order of the structure's list, and are given only where an element's atoms differ by 0.05 e or more.", "A Bader charge is not an oxidation state: in a salt it's usually smaller, and in an alloy it also counts how the atoms share the space.", "Our own script averages the atoms' charges, and gives any maximum of the density on a bond between two like atoms of a non-metal or metalloid to those atoms.", "Electrons between the atoms, as in an electride, count as an atom's unless the density has a maximum there.", "The values leave out spin–orbit coupling."], "caution": "The crystal's structure or ground state is in some doubt; see the notes after the results.", "values": {"mean_charges_e": {"Ba": 1.17, "Bi": -1.91, "P": -1.88}, "charges_of_unlike_sites_e": {"Ba1": 1.25, "Ba2": 1.15}, "mean_basin_volumes_Å3": {"Ba": 32.1, "Bi": 63.5, "P": 38.8}, "electrons_outside_the_atoms_per_formula_unit": 0.17}, "structure": {"cell": {"a": 8.902, "c": 15.401}, "sites": [["Ba", "4c", 0, 0, 0], ["Ba", "16l", 0.1506, 0.6506, 0.1313], ["Bi", "4a", 0, 0, 0.25], ["P", "8h", 0.3428, 0.8428, 0]], "relaxed_in": "r²SCAN+rVV10", "starting_structure": "a guess, made by putting other elements into another crystal's structure, and relaxing or resizing it with learned potentials"}, "ground_state": {"method": "r²SCAN+rVV10", "program": "our DFT code", "energy_above_hull_meV_per_atom": 0, "magnetic_order": "ferromagnetic", "kind_of_order_is_decided_in_this_method": false}, "notes_on_the_results": {"notes": ["The density has maxima away from the nuclei, whose 0.17 electrons per formula unit belong to no atom.", "The remaining notes are on the crystal's structure and ground state.", "The magnetic order is undecided, since a rougher run with opposed spins, which are slight within the atomic spheres, ended near or below parallel spins and wasn't followed up. DFT often gives a metal weak moments that the real one lacks, so this one's may not be real.", "The ground state's bands, in r²SCAN+rVV10, touch or overlap only slightly, and that functional can close a real gap."]}, "run_times": {"this_property": ["Our DFT code, r²SCAN+rVV10 single point with Bader charges (16 atoms, 144 k-points, spin-polarised): 60 s on 16 vCPUs (AMD EPYC)."]}}